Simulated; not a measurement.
{"formula": "SrHf4(AsO4)6", "space_group": "R-3", "property": "orbital make-up of the electronic states", "method": {"name": "r²SCAN, with Löwdin's projections of the states", "program": "our DFT code", "known_error": "In our tests on 61 crystals, our DFT code and VASP agreed within 0.05 eV on a centre and 1 point on a share nine times in ten, but another choice of orbitals often changes a share by 10 to 60% of itself, and typically moves a centre by 0.1 eV, or by 0.3 for an early metal's d and 0.7 for a metal's p."}, "notes": ["Our DFT code projects the states on free atoms' orbitals, made orthogonal by Löwdin's method, and our own script averages over energy, so counts and shares are approximate.", "A shell's centre is the mean energy of the middle 80% of its filled states, over all its element's atoms, and its marks are the means around their 10% and 90% points. Its count includes its share of the bonds, so a formally empty shell has one too.", "What a shell has below the lowest energy that is counted, as in the 2s bands of N, O and F, is left out, so its count can be short.", "Energies are from the valence-band top, and states are counted down to −12 eV, or −17 for As 4s. A shell may have gaps between its marks, so its centre is a mean and needn't be a level. Weight in a distant band can pull a mark far out, and the centre too.", "The shares of the highest filled and the lowest empty state are means over any states that are degenerate with them. Those within 0.3 eV can differ, since a flatter band nearby can outweigh that state.", "The empty d shell of Sr is projected on for the shares, and not for the counts.", "The d shell of Sr is wide enough to take in part of the neighbours' states, so its weight in the filled states can be too high.", "These states are calculated without spin–orbit coupling, which would split Hf 5d.", "The remaining notes are on the crystal's structure and ground state.", "The gap in r²SCAN is typically 20 to 30% too narrow, by our tests."], "caution": "Some of these results are doubtful; see the notes after them.", "values": {"filled_shells": {"Hf 5d": {"electrons_per_atom": 1.7, "centre_eV": -3.11, "lower_mark_eV": -6.4, "upper_mark_eV": -1.2}, "As 4s": {"electrons_per_atom": 0.5, "centre_eV": -8.09, "lower_mark_eV": -8.6, "upper_mark_eV": -7.5}, "As 4p": {"electrons_per_atom": 1.1, "centre_eV": -4.43, "lower_mark_eV": -5.3, "upper_mark_eV": -2.2}, "O 2p": {"electrons_per_atom": 5.0, "centre_eV": -1.99, "lower_mark_eV": -5.5, "upper_mark_eV": -0.3}}, "shares_within_0.3_eV_of_the_valence_band_top_percent": {"O 2p": 98, "the rest": 1}, "shares_within_0.3_eV_of_the_conduction_band_bottom_percent": {"As 4s": 21, "O 2p": 15, "Hf 5d": 9, "Sr 4d": 1, "As 4p": 1, "the rest": 53}, "shares_of_the_highest_filled_state_percent": {"O 2p": 98, "the rest": 1}, "shares_of_the_lowest_empty_state_percent": {"As 4s": 19, "O 2p": 12, "Hf 5d": 2, "Sr 4d": 1, "the rest": 66}}, "structure": {"cell": {"a": 8.931, "c": 23.975}, "sites": [["Sr", "3a", 0, 0, 0], ["Hf", "6c", 0, 0, 0.1466], ["Hf", "6c", 0, 0, 0.3553], ["As", "18f", 0.0058, 0.2863, 0.748], ["O", "18f", 0.0044, 0.8119, 0.1914], ["O", "18f", 0.0148, 0.182, 0.0866], ["O", "18f", 0.0746, 0.2184, 0.4012], ["O", "18f", 0.0819, 0.2162, 0.6963]], "relaxed_in": "r²SCAN", "starting_structure": "a guess, made by putting other elements into another crystal's structure, and relaxing or resizing it with learned potentials"}, "ground_state": {"method": "r²SCAN", "program": "our DFT code", "energy_above_hull_meV_per_atom": 0, "magnetic_order": "none"}, "notes_on_the_results": {"notes": ["The rest of the states lies in shells that aren't named, such as most elements' outer s, or in no orbital, as between the atoms. At the conduction-band bottom it is so large that the named shells are a poor description. Most metals' empty p shells aren't projected on, so their neighbours' counts and shares take in part of that weight."]}, "run_times": {"this_property": ["Our DFT code, r²SCAN single point with density of states, 2 runs (35 atoms, 4×4×4 k-mesh, 8×8×8 k-mesh for the density of states): 88 to 92 s each on 16 vCPUs (AMD EPYC).", "Of these, the runs added for the analysis of the shells (methods run: r²SCAN) used 23 vCPU-minutes.", "Of these, the runs added for the analysis of the band edges (methods run: r²SCAN) used 25 vCPU-minutes.", "A calculation may also rest on runs that weren't added for it."]}}